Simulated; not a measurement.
{"formula": "W2RuB2", "space_group": "Pnnm", "property": "plasma frequency and Fermi velocity", "method": {"name": "r²SCAN", "program": "The DFT code and BoltzTraP2 26.3.1", "known_error": "In our tests on 28 metals, its plasma frequencies missed the measured ones by 13% in the median and were mostly too high, most of all in the magnets Fe and FeSn, at 1.7 and 2.6 times the measured."}, "notes": ["BoltzTraP2 interpolated the bands from 2860 irreducible k-points. The sums over the Fermi surface are at 300 K, without spin–orbit coupling. The plasma frequency is Drude's, unscreened. All electrons are taken to have one mean free path λ, which isn't calculated. Correlations that make electrons heavier are left out."], "structure": {"cell": {"a": 7.468, "b": 9.6, "c": 3.088}, "sites": [["W", "4g", 0.0754, 0.1392, 0], ["W", "4g", 0.3089, 0.8689, 0], ["Ru", "4g", 0.1197, 0.6066, 0], ["B", "4g", 0.3774, 0.2669, 0], ["B", "4g", 0.3844, 0.4603, 0]], "relaxed_in": "r²SCAN", "starting_structure": "a guess, made by putting other elements into another crystal's structure, and relaxing or resizing it with learned potentials"}, "values": {"plasma_frequency_eV": 3.46, "rms_fermi_velocity_1e5_m_per_s": 2.93, "resistivity_times_mean_free_path_1e-16_ohm_m2": 13.6, "lowest_plasma_frequency_eV": 2.88, "highest_plasma_frequency_eV": 3.83, "resistivity_times_mean_free_path_along_best_axis_1e-16_ohm_m2": 10.4, "resistivity_times_mean_free_path_along_worst_axis_1e-16_ohm_m2": 20.9}, "ground_state": {"method": "r²SCAN", "program": "dft", "energy_above_hull_meV_per_atom": 0, "magnetic_order": "none"}, "notes_on_the_results": {"notes": ["The plasma frequency is 3.83 eV along c, 3.61 along b and 2.88 along a, with a root mean square of 3.46. On their own k-mesh, these sums have 0.59 states per eV and atom at the Fermi level.", "The resistivity times λ is 10.4 × 10⁻¹⁶ Ω m² along c, 13.1 along b and 20.9 along a, with a harmonic mean of 13.6."]}, "run_times": {"this_property": ["r²SCAN single point with band energies, 12 runs (20 atoms, 216 k-points): from 11 s (bands at 75 k-points) to 62 s (bands at 954 k-points) on 16 vCPUs (AMD EPYC), summing to 6.1 min.", "BoltzTraP2, band interpolation and Boltzmann transport, 5 runs (20 atoms, 11 bands): from 8 s (75 irreducible k-points) to 45 s (2,860 irreducible k-points) on 4 vCPUs (AMD EPYC), summing to 85 s.", "Together these used 1.7 vCPU-hours."]}}